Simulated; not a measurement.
{"series": "Reactions of Ti(N(CH3)2)4 in the gas: exchange at Ti–N(CH3)2", "what_changes": "the other molecule", "about": "These values are gathered from the members' own records, and the series may have further members that aren't given here. A pair of members is compared in the methods that have both. The methods disagree on it if two put it in opposite orders, each by more than any stated margin, and it's otherwise too close to tell if one is within that margin. Signs are counted likewise. A percentage is null where the mean size is within the margin. Agreement between methods doesn't show that they're right.", "quantities": [{"quantity": "the reaction's enthalpy at 298 K, in kJ/mol", "methods_and_checks": ["Single points in def2-TZVPD in PySCF, on ωB97X-D3(BJ) structures (or in a few cases ωB97X-V's) that the learned potential OrbMol-v2 proposed, with harmonic thermal terms. Each is one reaction of free molecules in the gas, which was listed by rule, and the pair may react faster in another way. Against measurements on small molecules, ωB97M-V missed three of our five marks. Its reaction enthalpies are off by 7 kJ/mol on average (8%) in 27 cases with no transition metal, which passed, and by 20 (24%) in 14 with one, which missed. Its 16 rates of abstraction are off threefold on average, which passed. Its 12 other rates are off twentyfold, and their changes between like cases by 106%, which missed. The worst are its only two of transition metals: Ti(NMe2)4 with NH3 is ten million times too slow, for no known reason, and Fe(CO)4 with H2, which changes spin, 20,000 times too fast. Its 20 activation energies are off by 7 kJ/mol (42%), which missed. In that order CCSD(T), which lacks that Ti case, is off by 6%, 16%, elevenfold, eightfold and 21%. Four more cases have no calculated rate. Nearly all the rates are of silanes and germanes, and none is of Mo, W, Ru, Rh or Ir, nor of an exchange between centres, a silylation, an addition to an oxo or a transfer of O."], "members": [{"member": "Ti(N(CH3)2)4 + (CH3)2NNH2 → Ti(CH3N(CH3)NH)(N(CH3)2)3 + HN(CH3)2", "ωB97M-V": -24.8, "PW6B95-D3(BJ)": -24.9, "PBE0-D3(BJ)": -20.1, "r²SCAN-D4": -20.9}, {"member": "Ti(N(CH3)2)4 + (CH3)3CNH2 → Ti((CH3)3CNH)(N(CH3)2)3 + HN(CH3)2", "ωB97M-V": 2.4, "PW6B95-D3(BJ)": 1.4, "PBE0-D3(BJ)": 4.6, "r²SCAN-D4": 6.0}, {"member": "Ti(N(CH3)2)4 + Al(C2H5)3 → Ti(N(CH3)2)3(C2H5) + Al(N(CH3)2)(C2H5)2", "ωB97M-V": 2.0, "PW6B95-D3(BJ)": 1.6, "PBE0-D3(BJ)": 7.8, "r²SCAN-D4": 7.3}, {"member": "Ti(N(CH3)2)4 + Al(CH3)2Cl → Ti(N(CH3)2)3Cl + Al(N(CH3)2)(CH3)2", "note": "Its own record has doubts.", "ωB97M-V": -33.5, "PW6B95-D3(BJ)": -35.6, "PBE0-D3(BJ)": -32.3, "r²SCAN-D4": -36.2}, {"member": "Ti(N(CH3)2)4 + Al(CH3)3 → Ti(N(CH3)2)3(CH3) + Al(N(CH3)2)(CH3)2", "note": "Its own record has doubts.", "ωB97M-V": 2.3, "PW6B95-D3(BJ)": 3.7, "PBE0-D3(BJ)": 8.8, "r²SCAN-D4": 7.8}, {"member": "Ti(N(CH3)2)4 + AlCl3 → Ti(N(CH3)2)3Cl + Al(N(CH3)2)Cl2", "ωB97M-V": -56.8, "PW6B95-D3(BJ)": -59.4, "PBE0-D3(BJ)": -56.5, "r²SCAN-D4": -58.7}, {"member": "Ti(N(CH3)2)4 + AlH(CH3)2 → TiH(N(CH3)2)3 + Al(N(CH3)2)(CH3)2", "ωB97M-V": -5.4, "PW6B95-D3(BJ)": -1.6, "PBE0-D3(BJ)": 3.2, "r²SCAN-D4": 2.5}, {"member": "Ti(N(CH3)2)4 + AlH3 → TiH(N(CH3)2)3 + AlH2(N(CH3)2)", "note": "Its own record has doubts.", "ωB97M-V": -7.8, "PW6B95-D3(BJ)": -5.1, "PBE0-D3(BJ)": -0.2, "r²SCAN-D4": -1.5}, {"member": "Ti(N(CH3)2)4 + AlI3 → Ti(N(CH3)2)3I + Al(N(CH3)2)I2", "note": "Its own record has doubts.", "ωB97M-V": -63.2, "PW6B95-D3(BJ)": -65.1, "PBE0-D3(BJ)": -60.2, "r²SCAN-D4": -62.6}, {"member": "Ti(N(CH3)2)4 + BCl3 → Ti(N(CH3)2)3Cl + BCl2N(CH3)2", "note": "Its own record has doubts.", "ωB97M-V": -175.1, "PW6B95-D3(BJ)": -177.8, "PBE0-D3(BJ)": -174.0, "r²SCAN-D4": -174.5}, {"member": "Ti(N(CH3)2)4 + BH3 → TiH(N(CH3)2)3 + BH2N(CH3)2", "note": "Its own record has doubts.", "ωB97M-V": -77.2, "PW6B95-D3(BJ)": -77.5, "PBE0-D3(BJ)": -73.2, "r²SCAN-D4": -69.5}, {"member": "Ti(N(CH3)2)4 + CH3CH(CH3)OH → Ti(CH3CH(CH3)O)(N(CH3)2)3 + HN(CH3)2", "note": "Its own record has doubts.", "ωB97M-V": -67.0, "PW6B95-D3(BJ)": -66.6, "PBE0-D3(BJ)": -64.2, "r²SCAN-D4": -67.3}, {"member": "Ti(N(CH3)2)4 + CH3OH → Ti(N(CH3)2)3(CH3O) + HN(CH3)2", "note": "Its own record has doubts.", "ωB97M-V": -61.8, "PW6B95-D3(BJ)": -61.4, "PBE0-D3(BJ)": -59.3, "r²SCAN-D4": -64.4}, {"member": "Ti(N(CH3)2)4 + H2O2 → Ti(N(CH3)2)3(OOH) + HN(CH3)2", "note": "Its own record has doubts.", "ωB97M-V": -70.8, "PW6B95-D3(BJ)": -70.4, "PBE0-D3(BJ)": -65.6, "r²SCAN-D4": -78.4}, {"member": "Ti(N(CH3)2)4 + HCOOH → Ti(N(CH3)2)3(HCOO) + HN(CH3)2", "ωB97M-V": -82.5, "PW6B95-D3(BJ)": -82.8, "PBE0-D3(BJ)": -75.3, "r²SCAN-D4": -85.9}, {"member": "Ti(N(CH3)2)4 + HCl → Ti(N(CH3)2)3Cl + HN(CH3)2", "note": "Its own record has doubts.", "ωB97M-V": -107.1, "PW6B95-D3(BJ)": -111.1, "PBE0-D3(BJ)": -108.4, "r²SCAN-D4": -110.9}, {"member": "Ti(N(CH3)2)4 + HI → Ti(N(CH3)2)3I + HN(CH3)2", "note": "Its own record has doubts.", "ωB97M-V": -101.8, "PW6B95-D3(BJ)": -110.0, "PBE0-D3(BJ)": -107.4, "r²SCAN-D4": -104.2}, {"member": "Ti(N(CH3)2)4 + N2H4 → Ti(N(CH3)2)3(NH2NH) + HN(CH3)2", "ωB97M-V": -12.6, "PW6B95-D3(BJ)": -12.2, "PBE0-D3(BJ)": -10.0, "r²SCAN-D4": -12.3}, {"member": "Ti(N(CH3)2)4 + NH3 → Ti(N(CH3)2)3(NH2) + HN(CH3)2", "ωB97M-V": 10.5, "PW6B95-D3(BJ)": 13.2, "PBE0-D3(BJ)": 13.6, "r²SCAN-D4": 13.4}, {"member": "Ti(N(CH3)2)4 + Si2H6 → Ti(N(CH3)2)3(SiH3) + SiH3N(CH3)2", "note": "Its own record has doubts.", "ωB97M-V": 26.0, "PW6B95-D3(BJ)": 27.6, "PBE0-D3(BJ)": 34.4, "r²SCAN-D4": 39.4}, {"member": "Ti(N(CH3)2)4 + Si2H6 → TiH(N(CH3)2)3 + CH3N(CH3)SiH2SiH3", "ωB97M-V": 49.5, "PW6B95-D3(BJ)": 54.7, "PBE0-D3(BJ)": 58.5, "r²SCAN-D4": 63.1}, {"member": "Ti(N(CH3)2)4 + SiCl4 → Ti(N(CH3)2)3Cl + SiCl3N(CH3)2", "note": "Its own record has doubts.", "ωB97M-V": -99.3, "PW6B95-D3(BJ)": -100.3, "PBE0-D3(BJ)": -97.8, "r²SCAN-D4": -98.8}, {"member": "Ti(N(CH3)2)4 + SiH(CH3)3 → TiH(N(CH3)2)3 + Si(CH3)3(N(CH3)2)", "note": "Its own record has doubts.", "ωB97M-V": 32.6, "PW6B95-D3(BJ)": 40.8, "PBE0-D3(BJ)": 43.6, "r²SCAN-D4": 46.7}, {"member": "Ti(N(CH3)2)4 + SiH2Cl2 → Ti(N(CH3)2)3(SiHCl2) + HN(CH3)2", "note": "Its own record has doubts.", "ωB97M-V": 53.7, "PW6B95-D3(BJ)": 45.3, "PBE0-D3(BJ)": 44.2, "r²SCAN-D4": 58.7}, {"member": "Ti(N(CH3)2)4 + SiH2Cl2 → Ti(N(CH3)2)3Cl + SiH2ClN(CH3)2", "note": "Its own record has doubts.", "ωB97M-V": -87.4, "PW6B95-D3(BJ)": -88.6, "PBE0-D3(BJ)": -86.3, "r²SCAN-D4": -88.2}, {"member": "Ti(N(CH3)2)4 + SiH2Cl2 → TiH(N(CH3)2)3 + SiHCl2N(CH3)2", "ωB97M-V": 12.6, "PW6B95-D3(BJ)": 18.5, "PBE0-D3(BJ)": 21.7, "r²SCAN-D4": 25.2}, {"member": "Ti(N(CH3)2)4 + SiH2I2 → Ti(N(CH3)2)3I + SiH2IN(CH3)2", "note": "Its own record has doubts.", "ωB97M-V": -99.9, "PW6B95-D3(BJ)": -101.2, "PBE0-D3(BJ)": -96.7, "r²SCAN-D4": -98.7}, {"member": "Ti(N(CH3)2)4 + SiH4 → Ti(N(CH3)2)3(SiH3) + HN(CH3)2", "ωB97M-V": 79.3, "PW6B95-D3(BJ)": 72.4, "PBE0-D3(BJ)": 70.2, "r²SCAN-D4": 82.6}, {"member": "Ti(N(CH3)2)4 + SiHCl3 → Ti(N(CH3)2)3(SiCl3) + HN(CH3)2", "ωB97M-V": 35.5, "PW6B95-D3(BJ)": 26.5, "PBE0-D3(BJ)": 26.1, "r²SCAN-D4": 41.3}, {"member": "Ti(N(CH3)2)4 + TiCl4 → Ti(N(CH3)2)3Cl + Ti(N(CH3)2)Cl3", "note": "Its own record has doubts.", "ωB97M-V": -83.1, "PW6B95-D3(BJ)": -82.4, "PBE0-D3(BJ)": -81.0, "r²SCAN-D4": -79.9}, {"member": "Ti(N(CH3)2)4 + Zn(C2H5)2 → Ti(N(CH3)2)3(C2H5) + Zn(N(CH3)2)(C2H5)", "ωB97M-V": 66.2, "PW6B95-D3(BJ)": 66.7, "PBE0-D3(BJ)": 69.7, "r²SCAN-D4": 69.5}], "agreement": {"margin": 4.0, "all methods": {"on_each_member's_sign": {"agree": 26, "disagree": 0, "too_close_to_tell": 5}, "on_each_pair's_order": {"agree": 437, "disagree": 4, "too_close_to_tell": 24}}, "PW6B95-D3(BJ) against ωB97M-V": {"on_each_member's_sign": {"agree": 27, "disagree": 0, "too_close_to_tell": 4}, "on_each_pair's_order": {"agree": 446, "disagree": 1, "too_close_to_tell": 18}, "mean_difference": -0.552, "mean_absolute_difference_as_percent_of_the_mean_size": 5.1, "mean_absolute_difference_in_changes_between_members_as_percent_of_their_mean_size": 6.1}, "PBE0-D3(BJ) against ωB97M-V": {"on_each_member's_sign": {"agree": 26, "disagree": 0, "too_close_to_tell": 5}, "on_each_pair's_order": {"agree": 443, "disagree": 2, "too_close_to_tell": 20}, "mean_difference": 2.66, "mean_absolute_difference_as_percent_of_the_mean_size": 9.0, "mean_absolute_difference_in_changes_between_members_as_percent_of_their_mean_size": 8.1}, "r²SCAN-D4 against ωB97M-V": {"on_each_member's_sign": {"agree": 26, "disagree": 0, "too_close_to_tell": 5}, "on_each_pair's_order": {"agree": 443, "disagree": 2, "too_close_to_tell": 20}, "mean_difference": 3.07, "mean_absolute_difference_as_percent_of_the_mean_size": 8.6, "mean_absolute_difference_in_changes_between_members_as_percent_of_their_mean_size": 8.7}}}, {"quantity": "the enthalpy of the fastest path's highest saddle over the free reactants at 298 K, in kJ/mol", "methods_and_checks": ["Single points in def2-TZVPD in PySCF, on ωB97X-D3(BJ) structures (or in a few cases ωB97X-V's) that the learned potential OrbMol-v2 proposed, with harmonic thermal terms. Each is one reaction of free molecules in the gas, which was listed by rule, and the pair may react faster in another way. Against measurements on small molecules, ωB97M-V missed three of our five marks. Its reaction enthalpies are off by 7 kJ/mol on average (8%) in 27 cases with no transition metal, which passed, and by 20 (24%) in 14 with one, which missed. Its 16 rates of abstraction are off threefold on average, which passed. Its 12 other rates are off twentyfold, and their changes between like cases by 106%, which missed. The worst are its only two of transition metals: Ti(NMe2)4 with NH3 is ten million times too slow, for no known reason, and Fe(CO)4 with H2, which changes spin, 20,000 times too fast. Its 20 activation energies are off by 7 kJ/mol (42%), which missed. In that order CCSD(T), which lacks that Ti case, is off by 6%, 16%, elevenfold, eightfold and 21%. Four more cases have no calculated rate. Nearly all the rates are of silanes and germanes, and none is of Mo, W, Ru, Rh or Ir, nor of an exchange between centres, a silylation, an addition to an oxo or a transfer of O."], "members": [{"member": "Ti(N(CH3)2)4 + (CH3)2NNH2 → Ti(CH3N(CH3)NH)(N(CH3)2)3 + HN(CH3)2", "ωB97M-V": 29.4, "PW6B95-D3(BJ)": 32.3, "PBE0-D3(BJ)": 29.5, "r²SCAN-D4": 21.6}, {"member": "Ti(N(CH3)2)4 + (CH3)3CNH2 → Ti((CH3)3CNH)(N(CH3)2)3 + HN(CH3)2", "ωB97M-V": 46.9, "PW6B95-D3(BJ)": 50.5, "PBE0-D3(BJ)": 42.2, "r²SCAN-D4": 42.1}, {"member": "Ti(N(CH3)2)4 + Al(CH3)2Cl → Ti(N(CH3)2)3Cl + Al(N(CH3)2)(CH3)2", "note": "Its own record has doubts.", "ωB97M-V": -77.0, "PW6B95-D3(BJ)": -80.3, "PBE0-D3(BJ)": -75.5, "r²SCAN-D4": -78.2}, {"member": "Ti(N(CH3)2)4 + Al(CH3)3 → Ti(N(CH3)2)3(CH3) + Al(N(CH3)2)(CH3)2", "note": "Its own record has doubts.", "ωB97M-V": -6.4, "PW6B95-D3(BJ)": -9.5, "PBE0-D3(BJ)": 0.4, "r²SCAN-D4": 1.3}, {"member": "Ti(N(CH3)2)4 + BCl3 → Ti(N(CH3)2)3Cl + BCl2N(CH3)2", "note": "Its own record has doubts.", "ωB97M-V": -120.2, "PW6B95-D3(BJ)": -118.6, "PBE0-D3(BJ)": -114.9, "r²SCAN-D4": -112.5}, {"member": "Ti(N(CH3)2)4 + BH3 → TiH(N(CH3)2)3 + BH2N(CH3)2", "note": "Its own record has doubts.", "ωB97M-V": -81.0, "PW6B95-D3(BJ)": -90.7, "PBE0-D3(BJ)": -89.4, "r²SCAN-D4": -85.0}, {"member": "Ti(N(CH3)2)4 + CH3CH(CH3)OH → Ti(CH3CH(CH3)O)(N(CH3)2)3 + HN(CH3)2", "note": "Its own record has doubts.", "ωB97M-V": -12.9, "PW6B95-D3(BJ)": -10.1, "PBE0-D3(BJ)": -14.4, "r²SCAN-D4": -20.2}, {"member": "Ti(N(CH3)2)4 + CH3OH → Ti(N(CH3)2)3(CH3O) + HN(CH3)2", "note": "Its own record has doubts.", "ωB97M-V": -7.1, "PW6B95-D3(BJ)": -4.9, "PBE0-D3(BJ)": -9.6, "r²SCAN-D4": -16.5}, {"member": "Ti(N(CH3)2)4 + H2O2 → Ti(N(CH3)2)3(OOH) + HN(CH3)2", "note": "Its own record has doubts.", "ωB97M-V": -24.8, "PW6B95-D3(BJ)": -21.4, "PBE0-D3(BJ)": -25.5, "r²SCAN-D4": -37.1}, {"member": "Ti(N(CH3)2)4 + N2H4 → Ti(N(CH3)2)3(NH2NH) + HN(CH3)2", "ωB97M-V": 30.2, "PW6B95-D3(BJ)": 30.8, "PBE0-D3(BJ)": 27.8, "r²SCAN-D4": 19.0}, {"member": "Ti(N(CH3)2)4 + NH3 → Ti(N(CH3)2)3(NH2) + HN(CH3)2", "ωB97M-V": 47.7, "PW6B95-D3(BJ)": 51.3, "PBE0-D3(BJ)": 42.9, "r²SCAN-D4": 41.8}, {"member": "Ti(N(CH3)2)4 + Si2H6 → Ti(N(CH3)2)3(SiH3) + SiH3N(CH3)2", "note": "Its own record has doubts.", "ωB97M-V": 77.0, "PW6B95-D3(BJ)": 56.6, "PBE0-D3(BJ)": 73.5, "r²SCAN-D4": 81.4}, {"member": "Ti(N(CH3)2)4 + Si2H6 → TiH(N(CH3)2)3 + CH3N(CH3)SiH2SiH3", "ωB97M-V": 42.2, "PW6B95-D3(BJ)": 34.3, "PBE0-D3(BJ)": 33.5, "r²SCAN-D4": 39.7}, {"member": "Ti(N(CH3)2)4 + SiCl4 → Ti(N(CH3)2)3Cl + SiCl3N(CH3)2", "note": "Its own record has doubts.", "ωB97M-V": -9.2, "PW6B95-D3(BJ)": -22.6, "PBE0-D3(BJ)": -4.6, "r²SCAN-D4": 0.9}, {"member": "Ti(N(CH3)2)4 + SiH(CH3)3 → TiH(N(CH3)2)3 + Si(CH3)3(N(CH3)2)", "note": "Its own record has doubts.", "ωB97M-V": 65.5, "PW6B95-D3(BJ)": 58.9, "PBE0-D3(BJ)": 63.0, "r²SCAN-D4": 68.0}, {"member": "Ti(N(CH3)2)4 + SiH2Cl2 → Ti(N(CH3)2)3(SiHCl2) + HN(CH3)2", "note": "Its own record has doubts.", "ωB97M-V": 65.6, "PW6B95-D3(BJ)": 56.8, "PBE0-D3(BJ)": 62.0, "r²SCAN-D4": 77.0}, {"member": "Ti(N(CH3)2)4 + SiH2Cl2 → Ti(N(CH3)2)3Cl + SiH2ClN(CH3)2", "note": "Its own record has doubts.", "ωB97M-V": -4.7, "PW6B95-D3(BJ)": -10.8, "PBE0-D3(BJ)": -3.8, "r²SCAN-D4": 3.4}, {"member": "Ti(N(CH3)2)4 + SiH2Cl2 → TiH(N(CH3)2)3 + SiHCl2N(CH3)2", "ωB97M-V": 15.4, "PW6B95-D3(BJ)": 20.8, "PBE0-D3(BJ)": 26.0, "r²SCAN-D4": 31.4}, {"member": "Ti(N(CH3)2)4 + SiH2I2 → Ti(N(CH3)2)3I + SiH2IN(CH3)2", "note": "Its own record has doubts.", "ωB97M-V": -11.7, "PW6B95-D3(BJ)": -24.7, "PBE0-D3(BJ)": -16.8, "r²SCAN-D4": -7.4}, {"member": "Ti(N(CH3)2)4 + SiH4 → Ti(N(CH3)2)3(SiH3) + HN(CH3)2", "ωB97M-V": 122.9, "PW6B95-D3(BJ)": 114.1, "PBE0-D3(BJ)": 105.1, "r²SCAN-D4": 115.6}, {"member": "Ti(N(CH3)2)4 + TiCl4 → Ti(N(CH3)2)3Cl + Ti(N(CH3)2)Cl3", "note": "Its own record has doubts.", "ωB97M-V": -59.7, "PW6B95-D3(BJ)": -73.0, "PBE0-D3(BJ)": -55.3, "r²SCAN-D4": -48.5}], "agreement": {"margin": 4.0, "all methods": {"on_each_member's_sign": {"agree": 18, "disagree": 0, "too_close_to_tell": 3}, "on_each_pair's_order": {"agree": 183, "disagree": 8, "too_close_to_tell": 19}}, "PW6B95-D3(BJ) against ωB97M-V": {"on_each_member's_sign": {"agree": 21, "disagree": 0}, "on_each_pair's_order": {"agree": 190, "disagree": 0, "too_close_to_tell": 20}, "mean_difference": -4.2, "mean_absolute_difference_as_percent_of_the_mean_size": 14.7, "mean_absolute_difference_in_changes_between_members_as_percent_of_their_mean_size": 12.6}, "PBE0-D3(BJ) against ωB97M-V": {"on_each_member's_sign": {"agree": 19, "disagree": 0, "too_close_to_tell": 2}, "on_each_pair's_order": {"agree": 194, "disagree": 0, "too_close_to_tell": 16}, "mean_difference": -1.52, "mean_absolute_difference_as_percent_of_the_mean_size": 10.5, "mean_absolute_difference_in_changes_between_members_as_percent_of_their_mean_size": 10.2}, "r²SCAN-D4 against ωB97M-V": {"on_each_member's_sign": {"agree": 18, "disagree": 0, "too_close_to_tell": 3}, "on_each_pair's_order": {"agree": 191, "disagree": 3, "too_close_to_tell": 16}, "mean_difference": 0.462, "mean_absolute_difference_as_percent_of_the_mean_size": 16.4, "mean_absolute_difference_in_changes_between_members_as_percent_of_their_mean_size": 14.9}}}]}